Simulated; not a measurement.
{"material": "Pm-3m LaPd₃(111) on R-3 CaPtF₆(01-12)", "family": "metals on semiconductors and insulators", "design": {"substrate": "CaPtF6", "film": "LaPd3", "fit": 1}, "method": "One abrupt interface between two stoichiometric slabs in vacuum, at 0 K, with the film strained to the substrate. Indices are on the axes of each space group's standard setting. Each crystal was relaxed beforehand in r²SCAN+rVV10 in VASP. The learned potential PET-MAD ranked its faces and endings, and with D3 chose the arrangement, and but for magnetic metals and some other magnets set the film's thinning and inner displacements and each slab's far face, which DFT holds as they are. r²SCAN+rVV10 in our DFT code (PAW, 480 eV, dipole correction) relaxed up to 6 Å on each side of the interface, and the same atoms of each slab alone, for up to three pairs of endings. The values are those of the pair with the highest work of separation less the cost of its two cuts, which is the potential's less what the bare slabs gain in DFT. Band edges are those of the unstrained bulk crystals in HSE06, plus any spin–orbit shift from r²SCAN in VASP, lined up by the atoms' potentials in each slab's middle, and followed to the interface along any field there.", "check_against_measurements": {"summary": "The barriers were compared with published measurements on 249 pairs, whatever face was measured and with a pair's two barriers related by its measured gap, and were 0.45 eV off for electrons and 0.53 for holes (root mean square), with the largest misses on wide gaps. Their differences between two substrates under one metal beat predicting none, though for electrons only narrowly without the gaps of over 5 eV, but those between two metals on one substrate didn't: they were 0.44 eV off against 0.38, though 70% of those measured at 0.2 eV or more had the right sign. The works were compared with those of 62 pairs, mostly from liquid drops on ceramics or glass and then raised by 28% (the median by which the solid metals' calculated surface energies exceed their liquids' measured surface tensions), and were 0.76 J/m² too high on average, most of all on nitrides, SiC and diamond, and their differences were worse than predicting none (1.04 against 0.54 J/m²). The dipole is unchecked. Where two metals' barriers were calculated to differ by 0.65 eV or more, the measured difference was typically a third of that, so a ranking of metals is the calculation's, and may not hold in real contacts. The 25 electron barriers that were calculated at 0.6 eV or less, with 1.5 eV or more for holes, were 0.5 eV too low on average. About a fifth of the library was added after this comparison: most of its magnets, ordered alloys and semimetals, every crystal of over 24 atoms, and those with Pr, Nd or a noble gas. Eleven electron barriers with those metals, seven of them Cr's, were then 0.77 eV off, or 0.43 without Cr on BN, which was 2.2 eV too low. Three more were stopped unfinished.", "properties": {"electron barrier": {"bar": "missed, with an error in a change of substrate of 0.63 eV, against a bar of 0.40 and 1.31 for predicting no change", "least_change_taken_as_resolved": "0.65 eV"}, "hole barrier": {"bar": "missed, with an error in a change of substrate of 0.80 eV, against a bar of 0.40 and 1.71 for predicting no change", "least_change_taken_as_resolved": "0.8 eV"}}, "failed": {"a barrier's change between two metals on one substrate": "an error of 0.44 eV, against a bar of 0.40 and 0.38 for predicting no change", "work of separation": "an error in a change of 1.04 J/m², against a bar of 0.45 and 0.54 for predicting no change"}}, "known_limit": "Against measurements of liquid metals on crystals with a gap, this method's works of separation did worse than predicting no change. They are those of ideal, clean faces, and can be many times the measured ones, above all on diamond, SiC and nitrides. Our DFT code often warns that a k-mesh, which is shifted off Γ, lacks the crystal's symmetry. For 107 bulk crystals with that warning, the HSE06 gaps were within 0.1 eV of VASP's. Its effect on the slabs is untested.", "warnings": ["Nothing tests how far the two crystals would react in time, or whether this interface could be grown. Other faces, endings or oxygen contents can give very different values."], "caution": "Some of these results are doubtful; see the notes after them.", "substrate": {"formula": "CaPtF6", "space_group": "R-3", "lattice_lengths_A": [5.068, 5.068, 14.946], "face": "(01-12)", "cells_in_the_ending": 1, "outer_planes_before_relaxing": "F, F₂ at 1.1 Å, CaPt at 1.7 Å, F₂ at 2.4 Å", "on_the_relaxed_bare_face": "each element's outermost atom lies at a depth of 0.0 Å for F, 1.3 Å for Pt and 1.4 Å for Ca", "hse06_gap_eV": 4.65, "r2scan_rvv10_gap_without_spin_orbit_coupling_eV": 3.16, "spin_orbit_coupling_included": true, "bare_ionisation_energy_eV": 8.85, "bare_electron_affinity_eV": 4.2}, "film": {"formula": "LaPd3", "space_group": "Pm-3m", "lattice_lengths_A": [4.184, 4.184, 4.184], "face": "(111)", "cells_in_the_ending": 1, "outer_planes_before_relaxing": "LaPd₃, LaPd₃ at 2.4 Å", "on_the_relaxed_bare_face": "each element's outermost atom lies at a depth of 0.0 Å for La and 0.3 Å for Pd", "note": "The lattice lengths are the unstrained crystal's, and the bare levels the strained film's.", "bare_work_function_eV": 3.62}, "fit": "2 cells of LaPd₃(111) on 2 of CaPtF₆(01-12), with [10-1] along [01-1-1], in 58.6 Å² and 120 atoms; the film is strained by −1.1% and −2.4% in the plane and +1.8% along its normal", "values": {"electron_barrier_eV": 1.06, "hole_barrier_eV": 3.59, "work_of_separation_J_per_m2": 2.37, "shortest_distance_across_A": 2.23, "interface_dipole_eV": -1.64}, "standard_errors": {}, "definitions": {"electron_barrier_eV": "The substrate's conduction edge less the Fermi level.", "hole_barrier_eV": "The Fermi level less the substrate's valence edge.", "work_of_separation_J_per_m2": "The energy to part the interface into two relaxed slabs, with the film still strained.", "shortest_distance_across_A": "The shortest distance between an atom of the substrate and one of the film.", "interface_dipole_eV": "How far joining raises the film's levels against the substrate's, from where a common vacuum level puts them."}, "search": ["the learned potential PET-MAD, with D3's dispersion, relaxed 32 placings, and has a work of separation of 2.60 J/m² for this one", "CaPtF₆ ends, before relaxing and in one cell of its face, in F, F₂ at 1.1 Å, CaPt at 1.7 Å, F₂ at 2.4 Å", "LaPd₃ ends, before relaxing and in one cell of its face, in LaPd₃, LaPd₃ at 2.4 Å"], "other_endings": [], "bonding": "shortest distance across 2.23 Å (Pd–F, the film's atom first); contacts within 1.17 times their covalent radii and 0.7 Å of both atoms' shortest: Pd–F 3.4 per nm² at 2.23 Å, La–F 13.7 per nm² at 2.28–2.63 Å, La–Pt 1.7 per nm² at 2.85 Å, Pd–Pt 1.7 per nm² at 3.07 Å", "structure": {"cell_A": [[0.0, 5.777, 0.0], [-10.135, 0.0, 0.0], [0.0, 0.0, 44.8]], "symbols": "F F F Ca Pt F F F F F F Ca Pt F F F F F F Ca Pt F F F F F F Ca Pt F F F F F F Ca Pt F F F F F F Ca Pt F F F F F F Ca Pt F F F F F F Ca Pt F F F F F F Ca Pt F F F F F F Ca Pt F F F La Pd Pd Pd La Pd Pd Pd La Pd Pd Pd La Pd Pd Pd La Pd Pd Pd La Pd Pd Pd La Pd Pd Pd La Pd Pd Pd La Pd Pd Pd La Pd Pd Pd", "substrate_atoms": 80, "positions_from_the_learned_potential_A": [[-1.6, 0.22, 7.25], [-4.0, 0.81, 8.32], [-3.18, 3.91, 8.26], [-4.93, 2.68, 9.04], [-2.44, 5.6, 8.91], [-1.72, 1.51, 9.55], [-0.89, 4.61, 9.49], [-3.29, 5.18, 10.65], [-4.18, 2.33, 11.07], [-1.55, 2.97, 12.11], [-0.71, 0.3, 12.15], [-2.53, 4.89, 12.77], [-5.07, 2.0, 12.77], [-4.36, 3.7, 13.39], [-3.5, 1.04, 13.43], [-0.86, 1.67, 14.49], [-1.68, 4.55, 14.84], [-4.1, 5.18, 15.9], [-3.24, 2.52, 15.94], [-5.07, 1.33, 16.56], [-2.53, 4.22, 16.56], [-1.83, 0.15, 17.17], [-0.97, 3.27, 17.22], [-3.39, 3.89, 18.27], [-4.21, 1.0, 18.62], [-1.56, 1.62, 19.68], [-0.71, 4.74, 19.72], [-2.48, 3.52, 20.23], [-5.09, 0.66, 20.34], [-4.44, 2.44, 20.94], [-3.62, 5.34, 21.07], [-0.77, 0.24, 22.12], [-1.72, 3.31, 22.24], [-4.02, 2.11, 23.49], [-3.32, 5.17, 23.76], [-4.98, 4.01, 22.84], [-2.49, 1.11, 24.11], [-1.57, 2.75, 24.88], [-1.01, 0.08, 24.95], [-4.43, 1.23, 26.37], [-6.67, 0.22, 7.25], [-9.07, 0.81, 8.32], [-8.25, 3.91, 8.26], [-9.99, 2.68, 9.04], [-7.51, 5.6, 8.91], [-6.79, 1.51, 9.55], [-5.95, 4.61, 9.49], [-8.35, 5.18, 10.65], [-9.25, 2.33, 11.07], [-6.61, 2.97, 12.11], [-5.78, 0.3, 12.15], [-7.6, 4.89, 12.77], [-10.14, 2.0, 12.77], [-9.43, 3.7, 13.39], [-8.57, 1.04, 13.43], [-5.92, 1.67, 14.49], [-6.75, 4.55, 14.84], [-9.17, 5.18, 15.9], [-8.31, 2.52, 15.94], [-10.14, 1.33, 16.56], [-7.6, 4.22, 16.56], [-6.89, 0.15, 17.17], [-6.04, 3.27, 17.22], [-8.46, 3.89, 18.27], [-9.28, 1.0, 18.62], [-6.63, 1.62, 19.68], [-5.78, 4.74, 19.72], [-7.65, 3.52, 20.29], [-0.0, 0.65, 20.37], [-9.44, 2.34, 21.09], [-8.65, 5.4, 21.11], [-5.92, 0.26, 22.06], [-7.0, 3.41, 22.37], [-8.62, 2.62, 24.53], [-8.47, 5.43, 24.31], [-0.19, 4.14, 23.45], [-7.26, 1.18, 24.64], [-6.05, 2.74, 24.92], [-5.96, 5.44, 24.76], [-9.76, 4.13, 26.16], [-0.77, 4.15, 37.55], [-8.38, 2.69, 37.24], [-0.76, 1.26, 37.25], [-8.39, 5.6, 37.25], [-7.53, 4.14, 34.88], [-10.08, 5.56, 34.91], [-7.49, 1.25, 34.91], [-10.07, 2.73, 34.92], [-9.22, 1.25, 32.45], [-1.62, 2.7, 32.45], [-9.22, 4.14, 32.45], [-1.62, 5.58, 32.45], [-0.77, 4.15, 30.04], [-8.32, 2.71, 30.03], [-0.79, 1.26, 30.01], [-8.33, 5.55, 30.02], [-7.44, 4.15, 26.23], [-10.02, 5.65, 27.82], [-2.52, 4.19, 27.8], [-9.99, 2.66, 27.83], [-5.84, 1.26, 37.55], [-3.31, 5.58, 37.24], [-5.82, 4.14, 37.25], [-3.32, 2.71, 37.25], [-2.46, 1.25, 34.88], [-5.01, 2.67, 34.91], [-2.42, 4.14, 34.91], [-5.01, 5.61, 34.92], [-4.15, 4.14, 32.45], [-6.68, 5.58, 32.45], [-4.15, 1.25, 32.45], [-6.68, 2.7, 32.45], [-5.86, 1.25, 30.01], [-3.28, 5.63, 30.06], [-5.91, 4.14, 30.02], [-3.28, 2.67, 30.05], [-2.21, 1.33, 26.88], [-5.04, 2.79, 27.83], [-7.54, 1.24, 27.63], [-5.07, 5.48, 27.84]], "relaxed_positions_A": [[-1.6, 0.22, 7.25], [-4.0, 0.81, 8.32], [-3.18, 3.91, 8.26], [-4.93, 2.68, 9.04], [-2.44, 5.6, 8.91], [-1.72, 1.51, 9.55], [-0.89, 4.61, 9.49], [-3.29, 5.18, 10.65], [-4.18, 2.33, 11.07], [-1.55, 2.97, 12.11], [-0.71, 0.3, 12.15], [-2.53, 4.89, 12.77], [-5.07, 2.0, 12.77], [-4.36, 3.7, 13.39], [-3.5, 1.04, 13.43], [-0.86, 1.67, 14.49], [-1.68, 4.55, 14.84], [-4.1, 5.18, 15.9], [-3.24, 2.52, 15.94], [-5.07, 1.33, 16.56], [-2.53, 4.22, 16.56], [-1.83, 0.15, 17.17], [-0.97, 3.27, 17.22], [-3.39, 3.89, 18.27], [-4.21, 1.0, 18.62], [-1.56, 1.62, 19.68], [-0.71, 4.74, 19.72], [-2.47, 3.52, 20.31], [-5.09, 0.66, 20.33], [-4.4, 2.42, 20.88], [-3.61, 5.38, 21.05], [-0.75, 0.26, 22.1], [-1.59, 3.29, 22.26], [-4.04, 2.13, 23.41], [-3.09, 5.22, 23.67], [-5.0, 4.12, 23.07], [-2.5, 1.24, 24.18], [-1.85, 2.95, 25.01], [-0.96, 0.35, 25.08], [-4.51, 1.31, 26.35], [-6.67, 0.22, 7.25], [-9.07, 0.81, 8.32], [-8.25, 3.91, 8.26], [-9.99, 2.68, 9.04], [-7.51, 5.6, 8.91], [-6.79, 1.51, 9.55], [-5.95, 4.61, 9.49], [-8.35, 5.18, 10.65], [-9.25, 2.33, 11.07], [-6.61, 2.97, 12.11], [-5.78, 0.3, 12.15], [-7.6, 4.89, 12.77], [-10.14, 2.0, 12.77], [-9.43, 3.7, 13.39], [-8.57, 1.04, 13.43], [-5.92, 1.67, 14.49], [-6.75, 4.55, 14.84], [-9.17, 5.18, 15.9], [-8.31, 2.52, 15.94], [-10.14, 1.33, 16.56], [-7.6, 4.22, 16.56], [-6.89, 0.15, 17.17], [-6.04, 3.27, 17.22], [-8.46, 3.89, 18.27], [-9.28, 1.0, 18.62], [-6.63, 1.62, 19.68], [-5.78, 4.74, 19.72], [-7.62, 3.53, 20.33], [0.0, 0.65, 20.35], [-9.4, 2.32, 21.01], [-8.6, 5.46, 21.02], [-5.9, 0.29, 22.05], [-6.83, 3.36, 22.3], [-8.64, 2.66, 24.44], [-8.47, 5.47, 24.27], [-0.4, 4.3, 23.73], [-7.29, 1.24, 24.6], [-6.11, 2.83, 24.9], [-5.98, 5.49, 24.77], [-9.82, 4.15, 26.06], [-0.88, 4.2, 37.58], [-8.49, 2.74, 37.27], [-0.87, 1.3, 37.27], [-8.5, 5.65, 37.27], [-7.64, 4.19, 34.91], [-10.19, 5.61, 34.94], [-7.6, 1.3, 34.94], [-10.19, 2.77, 34.94], [-9.33, 1.3, 32.48], [-1.73, 2.74, 32.48], [-9.33, 4.19, 32.48], [-1.73, 5.63, 32.48], [-0.87, 4.19, 30.08], [-8.44, 2.77, 30.05], [-0.9, 1.3, 30.02], [-8.45, 5.6, 30.04], [-7.52, 4.19, 26.26], [-10.1, 5.67, 27.82], [-2.66, 4.23, 27.83], [-10.06, 2.7, 27.82], [-5.95, 1.31, 37.58], [-3.43, 5.63, 37.27], [-5.93, 4.19, 37.27], [-3.43, 2.76, 37.27], [-2.57, 1.3, 34.91], [-5.12, 2.72, 34.94], [-2.53, 4.19, 34.94], [-5.12, 5.66, 34.94], [-4.26, 4.19, 32.48], [-6.79, 5.63, 32.48], [-4.26, 1.3, 32.48], [-6.79, 2.74, 32.48], [-5.96, 1.3, 30.03], [-3.39, 5.68, 30.07], [-6.01, 4.19, 30.03], [-3.39, 2.71, 30.06], [-2.32, 1.38, 27.02], [-5.17, 2.86, 27.81], [-7.66, 1.28, 27.65], [-5.17, 5.53, 27.8]], "largest_force_eV_per_A": 0.072}, "notes_on_the_results": {"warnings": ["The joined cell has rearranged, moving an atom of F in CaPtF₆ by 4.4 Å and an atom of La in LaPd₃ by 1.3 Å, and another search could end elsewhere.", "The crystals have begun to react or mix, and the values include that. These atoms have lost at least half of their shortest bonds to their own crystal, and are bonded to the other: 1 F of CaPtF₆ (from Pt to Pd) and 1 F of CaPtF₆ (from Pt to La).", "Alone, the slab of CaPtF₆ has rearranged, moving an atom of F by 1.5 Å. Its bare levels are that slab's, and the work is measured against it."]}, "run_times": ["structure search with the learned potential PET-MAD and D3 (120 atoms): 279 s on 16 vCPUs (Intel Xeon).", "r²SCAN+rVV10 potentials and edges of a bulk crystal in our DFT code (8 atoms): 10 s on 16 vCPUs (Intel Xeon).", "HSE06 band edges of a bulk crystal in our DFT code (8 atoms): 7 s on 16 vCPUs (AMD EPYC).", "r²SCAN+rVV10 relaxation of a slab in our DFT code, 3 runs (40 to 120 atoms): 40 to 382 s each on 16 vCPUs (AMD EPYC, Intel Xeon).", "r²SCAN+rVV10 single point of a slab in our DFT code, 3 runs (40 to 120 atoms): 49 to 239 s each on 16 vCPUs (AMD EPYC)."]}